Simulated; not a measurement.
{"property": "segregation of a dopant, solute or vacancy to a planar fault", "host": "AlSb", "host_structure": "zinc-blende", "fault": "intrinsic stacking fault on (1 1 1)", "guest": "Mg on a site of Al, at a charge of −1", "series": ["Guests on sites of Al at the intrinsic stacking fault on (1 1 1) in zinc-blende AlSb"], "definition": "A segregation energy is that of the cell with the guest at a site, less that with it at the reference, 13.8 Å from the fault's middle. A negative one means that the fault binds the guest. The cell has a uniform background of opposite charge, and no free carriers. The record is for this charge alone, which needn't be the stable one. The fault is polar: in r²SCAN an electron's potential energy steps by +0.005 eV across it, as the height rises towards the cation face. So a negative guest lies 0.005 eV higher anywhere above the fault, until free carriers screen the step. Its energies are shifted to count from the crystal on the other side, with the repeated cell's own field taken out. Every method takes r²SCAN's step, so they agree more than they otherwise would. ", "method": "r²SCAN in VASP 6.6.1, with plane waves and PAW, in a fixed periodic cell of 192 sites, in which the faults lie 29 Å apart and the guest 15.1 Å from its images. The learned potential PET-MAD, which knows no charge, relaxed 20 starts, with the guest or its neighbours pushed off each site. r²SCAN relaxed every atom, from each ideal site, shaken and without symmetry. It took the PAW files Sb_GW, Al and Mg, and our own optimiser moved the atoms. Any Bader charges are critic2's, on VASP's grid, and any moments are within the PAW spheres. The plane waves had a cutoff of 350 eV, with Gaussian smearing of 0.01 eV, and energies are taken to zero width. The k-mesh was 2×2×1, shifted off Γ. Each final structure was run with and without spin, unless it had closed shells and a gap of over 0.4 eV, and the lower state kept. HSE06 and PBEsol repeated the main sites as single points on r²SCAN's structures, at 350 and 350 eV. The structures were scaled by 0.998 for PBEsol, which brings the pure host to that functional's own volume. HSE06 began from r²SCAN's spin, at the one k-point (¼, ¼, ¼) and with a coarser grid for the orbitals, and its energies add r²SCAN's change from those to its own mesh and grid. There is no spin–orbit coupling, and no vibration or temperature. Neighbours are listed out to 3.26 Å, or to 1.22 times the nearest one's distance if that is more. The clean fault's and the perfect crystal's values are from smaller cells, with their own meshes and cutoffs. VASP's warning BRMIX is harmless where it comes from starting a charged cell with neutral atoms' densities.", "known_errors": "No segregation energy has been checked against a measurement. Wider or longer cells moved ten guests' energies by 0.003 eV (3%) on average, and at most by 0.019. A search with about three times the starts, and harder shakes, changed one of 32 cases drawn at random by over 0.01 eV: an interstitial H, by 0.08. None of those guests had a lone pair. Any checks and tests that are quoted were made in another program, our DFT code, on like cells. On 33 cases in semiconductors, the two programs' segregation energies differed on average by 0.005 eV (2%) in r²SCAN and 0.004 (2%) in HSE06, and at most by 0.04 of 1.5 eV.", "segregation_energy_on_the_site_nearest_the_fault's_middle_eV": {"r2SCAN": -0.024, "HSE06": -0.025, "PBEsol": -0.021}, "agreement": "The methods agree on the sign. They span 0.004, or 17% of their mean size.", "sites": [{"height_ang": 0.45, "segregation_energy_eV": {"r2SCAN": -0.024, "HSE06": -0.025, "PBEsol": -0.021}, "r2SCAN": {"without_the_guest": {"stacking": "hexagonal", "neighbours_ang": "3 Sb at 2.679, 1 Sb at 2.688"}, "neighbours_ang": "3 Sb at 2.766, 1 Sb at 2.773", "move_off_the_site_ang": 0.01, "bader_charge_e": 1.5, "gap_on_a_mesh_that_misses_the_band_edges_eV": 1.53}}, {"height_ang": -3.14, "segregation_energy_eV": {"r2SCAN": -0.017, "HSE06": -0.019, "PBEsol": -0.017}, "r2SCAN": {"without_the_guest": {"stacking": "hexagonal", "neighbours_ang": "3 Sb at 2.678, 1 Sb at 2.688"}, "neighbours_ang": "3 Sb at 2.758, 1 Sb at 2.767", "move_off_the_site_ang": 0.0, "bader_charge_e": 1.5, "gap_on_a_mesh_that_misses_the_band_edges_eV": 1.53}}, {"height_ang": 4.03, "segregation_energy_eV": {"r2SCAN": -0.004}, "r2SCAN": {"without_the_guest": {"stacking": "cubic", "neighbours_ang": "4 Sb at 2.676"}, "neighbours_ang": "4 Sb at 2.761", "move_off_the_site_ang": 0.01, "bader_charge_e": 1.5, "gap_on_a_mesh_that_misses_the_band_edges_eV": 1.53}}, {"height_ang": 11.17, "segregation_energy_eV": {"r2SCAN": 0.006}, "r2SCAN": {"without_the_guest": {"stacking": "cubic", "neighbours_ang": "4 Sb at 2.676"}, "neighbours_ang": "3 Sb at 2.755, 1 Sb at 2.761", "move_off_the_site_ang": 0.0, "bader_charge_e": 1.5, "gap_on_a_mesh_that_misses_the_band_edges_eV": 1.54}}, {"height_ang": -13.85, "role": "the reference", "stands_at_eV": 0.0, "r2SCAN": {"without_the_guest": {"stacking": "cubic", "neighbours_ang": "4 Sb at 2.676"}, "neighbours_ang": "3 Sb at 2.755, 1 Sb at 2.760", "move_off_the_site_ang": 0.0, "bader_charge_e": 1.5, "gap_on_a_mesh_that_misses_the_band_edges_eV": 1.54}}], "clean_fault_r2SCAN": {"energy_mJ_per_m2": 29.4, "expansion_along_the_normal_ang": 0.032, "volume_for_each_site_ang3": 29.55}, "perfect_crystal_r2SCAN": {"space_group": "F-43m (216)", "unstrained_cell_to_which_the_indices_refer": {"a_ang": 6.181, "b_ang": 6.181, "c_ang": 6.181, "alpha": 90.0, "beta": 90.0, "gamma": 90.0}, "bulk_modulus_at_fixed_shape_and_sites_GPa": 56, "unstrained_gap_on_its_own_denser_mesh_eV": 1.49}, "structures_r2SCAN": {"about": "The atoms are those nearest the guest, in Å from it, with z along the fault's normal.", "cell_ang": [[13.112, -7.57, 0.0], [0.0, 15.14, 0.0], [0.0, 0.0, 28.58]], "at_a_height_of_0.45_ang": ["Mg 0.000 0.000 0.000", "Sb 2.256 -1.304 -0.925", "Sb -2.259 -1.303 -0.924", "Sb -0.003 2.606 -0.926", "Sb -0.003 -0.001 2.773", "Al 2.163 3.811 -0.015", "Al 4.382 -0.030 -0.015", "Al 2.215 -3.783 -0.015", "Al -2.169 3.811 -0.015", "Al -2.221 -3.782 -0.016", "Al -4.387 -0.030 -0.015", "Al 2.206 -1.274 -3.574", "Al -2.210 -1.274 -3.573", "Al -0.002 2.549 -3.574", "Al 2.169 -1.254 3.611", "Al -0.002 2.506 3.610", "Al -2.173 -1.254 3.611", "Sb -0.002 0.000 -4.448"], "at_the_reference": ["Mg 0.000 0.000 0.000", "Sb 2.248 1.299 -0.921", "Sb -0.001 -2.597 -0.920", "Sb -2.249 1.298 -0.921", "Sb -0.001 0.000 2.760", "Al 4.380 0.028 -0.022", "Al -2.172 -1.253 3.592", "Al 2.170 -1.253 3.592", "Al 2.166 -3.807 -0.022", "Al 0.000 2.507 3.592", "Al 2.214 3.780 -0.022", "Al -2.167 -3.808 -0.022", "Al -4.381 0.028 -0.022", "Al -2.215 3.780 -0.022", "Al 2.213 1.279 -3.560", "Al -0.001 -2.556 -3.560", "Al -2.215 1.279 -3.560"]}, "run_times": ["r²SCAN relaxation of the perfect crystal, in VASP (2 atoms): 139 s on 16 vCPUs (AMD EPYC).", "r²SCAN relaxation of a fault, with single points of it and of the perfect crystal, in VASP, 2 runs (16 to 28 atoms): 606 to 911 s each on 32 vCPUs (AMD EPYC, Intel Xeon).", "a search of a guest's sites and forms on the learned potential PET-MAD (192 atoms): 59 s on 16 vCPUs (Intel Xeon).", "r²SCAN runs of the wide cell without a guest, in VASP, 2 runs (192 atoms): 1,417 to 4,555 s each on 32 vCPUs (AMD EPYC).", "r²SCAN relaxation and single point of a guest at one site, in VASP, 5 runs (192 atoms): 2,278 to 3,141 s each on 32 vCPUs (AMD EPYC, Intel Xeon).", "HSE06 single points on r²SCAN's structures, in VASP, 3 runs (192 atoms): 2,491 to 2,899 s each on 32 vCPUs (AMD EPYC, Intel Xeon).", "PBEsol search for the perfect crystal's volume, in VASP (2 atoms): 26 s on 16 vCPUs (AMD EPYC).", "PBEsol single points on r²SCAN's structures, in VASP, 3 runs (192 atoms): 327 to 455 s each on 32 vCPUs (AMD EPYC)."]}